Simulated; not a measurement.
{"formula": "Gd7O12", "space_group": "R-3", "property": "magnetic ground state among collinear orders", "method": {"name": "r²SCAN", "program": "dft", "known_error": "On compounds whose moments are Gd's in our tests, it told rightly whether a magnet has a net moment or is an antiferromagnet in 74 of 88, and gave a net moment to 14 of the 68 antiferromagnets. Its competing phases and elements may have used one too. Put on one zero, their energies agreed within 0.13 meV per atom in nine of ten, but about one magnetic run in fifty ended in another state."}, "notes": ["The moments are spins alone, and a site's is that within a sphere whose radius is about 0.4 of its atom's shortest bond.", "A label such as Gd1 counts that element's sites, in the structure's order.", "The polarisation is averaged over about 0.1 eV.", "Without a U, r²SCAN can turn an insulating oxide or halide with moments into a metal.", "r²SCAN can choose the wrong magnetic order in a metal."], "caution": "Some of these results are doubtful; see the notes after them.", "structure": {"cell": {"a": 10.128, "c": 9.418}, "sites": [["Gd", "3a", 0, 0, 0], ["Gd", "18f", 0.0475, 0.2581, 0.6507], ["O", "18f", 0.0373, 0.2206, 0.3987], ["O", "18f", 0.0457, 0.2161, 0.8921]], "relaxed_in": "r²SCAN", "starting_structure": "a guess, made by putting other elements into another crystal's structure, and relaxing or resizing it with learned potentials"}, "values": {"magnetic_order": "ferromagnetic", "kind_of_order_is_decided_in_this_method": true, "net_moment_μB_per_formula_unit": 46.0, "magnetisation_T": 1.92, "site_moments_μB": {"Gd1": 6.7, "Gd2": 6.82, "O1": -0.23, "O2": -0.24}, "spin_polarisation_at_fermi_level_percent": 100, "whole_band_gap_of_the_insulating_spin_eV": 4.99, "list_of_orders": [{"order": "parallel spins", "energy_meV_per_magnetic_atom": 0}, {"order": "spins opposed in 2/3 of the Gd2–Gd2 pairs at 3.66 Å and 1/3 of the Gd1–Gd2 pairs at 3.68 Å", "energy_meV_per_magnetic_atom": 29}, {"order": "spins opposed in 1/6 of the Gd2–Gd2 pairs at 3.66 Å and 1/3 of the Gd1–Gd2 pairs at 3.68 Å", "energy_meV_per_magnetic_atom": 38}, {"order": "spins opposed in all of the Gd2–Gd2 pairs at 3.66 Å and all of the Gd1–Gd2 pairs at 3.68 Å", "energy_meV_per_magnetic_atom": 60}]}, "ground_state": {"method": "r²SCAN", "program": "dft", "energy_above_hull_meV_per_atom": 99}, "notes_on_the_results": {"notes": ["By their coarse meshes of k-points, the list's energies can be several meV off.", "This is the lowest state found from ten collinear starts. The list's distances and energies, per Gd, are from rougher runs with fewer k-points, on the structure relaxed from parallel spins. With the two compared states relaxed and with the full k-points, the best other state of short period (spins opposed in none of the Gd2–Gd2 pairs at 3.66 Å and all of Gd1–Gd2 at 3.68 Å) lies 31 meV per Gd higher. An order that turns over less often, as with two layers up and two down, lies closer to parallel spins, at +17.8 meV per Gd with the full k-points, but isn't counted as the best other state. The list leaves out further states, from +40 up.", "It is a half-metal, with its gap in the minority spin."]}}